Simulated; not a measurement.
{"formula": "Ca2Rh3Au", "space_group": "R-3m", "property": "orbital make-up of the electronic states", "method": {"name": "r²SCAN, with Löwdin's projections of the states", "program": "our DFT code", "known_error": "In our tests on 61 crystals, our DFT code and VASP agreed within 0.05 eV on a centre and 1 point on a share nine times in ten, but another choice of orbitals often changes a share by 10 to 60% of itself, and typically moves a centre by 0.1 eV, or by 0.3 for an early metal's d and 0.7 for a metal's p."}, "notes": ["Our DFT code projects the states on free atoms' orbitals, made orthogonal by Löwdin's method, and our own script averages over energy, so counts and shares are approximate.", "A shell's centre is the mean energy of the middle 80% of its filled states, over all its element's atoms, and its marks are the means around their 10% and 90% points. Its count includes its share of the bonds, so a formally empty shell has one too.", "Energies are from the Fermi level, and states are counted down to −12 eV. A shell may have gaps between its marks, so its centre is a mean and needn't be a level. Weight in a distant band can pull a mark far out, and the centre too.", "Densities of states are of both spins, and are converged to about 5%, except beside narrow peaks and in dips. Those at the Fermi level are averaged over about 0.1 eV, so beside a steep edge they take in its tail.", "The rest of the states lies in shells that aren't named, such as most elements' outer s, or in no orbital, as between the atoms. Most metals' empty p shells aren't projected on, so their neighbours' counts and shares take in part of that weight.", "The empty d shell of Ca is projected on for the shares, and not for the counts.", "The d shell of Ca is wide enough to take in part of the neighbours' states, so its weight at the Fermi level can be too high.", "These states are calculated without spin–orbit coupling, which would split Au 5d."], "caution": "The crystal's structure or ground state is in some doubt; see the notes after the results.", "structure": {"cell": {"a": 5.353, "c": 13.314}, "sites": [["Ca", "6c", 0, 0, 0.3783], ["Rh", "9d", 0.5, 0, 0.5], ["Au", "3a", 0, 0, 0]], "relaxed_in": "r²SCAN", "starting_structure": "a guess, made by putting other elements into another crystal's structure, and relaxing or resizing it with learned potentials"}, "values": {"filled_shells": {"Rh 4d": {"electrons_per_atom": 8.5, "centre_eV": -2.12, "lower_mark_eV": -4.2, "upper_mark_eV": -0.6}, "Au 5d": {"electrons_per_atom": 9.6, "centre_eV": -5.23, "lower_mark_eV": -5.9, "upper_mark_eV": -3.2}}, "states_at_the_fermi_level_per_eV_per_atom": 0.59, "mean_states_per_eV_per_atom_in_ranges_from_the_fermi_level": {"−1.5 to 0 eV": 1.13, "−0.3 to 0 eV": 0.63, "0 to 0.3 eV": 0.57, "0 to 1.5 eV": 0.52}, "shares_at_the_fermi_level_percent": {"Rh 4d": 81, "Ca 3d": 6, "Au 5d": 4, "the rest": 9}, "states_at_the_fermi_level_per_eV_per_atom_of_its_element": {"Ca 3d": 0.099, "Rh 4d": 0.95, "Au 5d": 0.14}}, "ground_state": {"method": "r²SCAN", "program": "our DFT code", "energy_above_hull_meV_per_atom": 1, "magnetic_order": "antiferromagnetic"}, "notes_on_the_results": {"notes": ["Within 1.5 eV of the Fermi level the density of states, per eV and atom and averaged over about 0.1 eV, is highest (1.47) at −1.30 eV. Within 1.5 eV of the Fermi level it is lowest (0.36) at +1.20 eV.", "The remaining notes are on the crystal's structure and ground state.", "Only some starts reach its moments, and DFT often gives such a metal moments that the real one lacks, so this one's may not be real."]}, "run_times": {"this_property": ["Our DFT code, r²SCAN single point with density of states, 2 runs (12 atoms, 8×8×8 k-mesh, 15×15×15 k-mesh for the density of states, spin-polarised): 63 to 64 s each on 16 vCPUs (AMD EPYC).", "Of these, the runs added for the analysis of the shells (methods run: r²SCAN) used 17 vCPU-minutes.", "Of these, the runs added for the analysis of the Fermi level (methods run: r²SCAN) used 17 vCPU-minutes.", "A calculation may also rest on runs that weren't added for it."]}}